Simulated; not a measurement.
{"formula": "Mg4RhPt3", "space_group": "I4/mmm", "property": "plasma frequency and Fermi velocity", "method": {"name": "r²SCAN", "program": "The DFT code and BoltzTraP2 26.3.1", "known_error": "In our tests on 28 metals, its plasma frequencies missed the measured ones by 13% in the median and were mostly too high, most of all in the magnets Fe and FeSn, at 1.7 and 2.6 times the measured."}, "notes": ["BoltzTraP2 interpolated the bands from 161 irreducible k-points. The sums over the Fermi surface are at 300 K, without spin–orbit coupling. The plasma frequency is Drude's, unscreened. All electrons are taken to have one mean free path λ, which isn't calculated. Correlations that make electrons heavier are left out."], "values": {"plasma_frequency_eV": 5.71, "rms_fermi_velocity_1e5_m_per_s": 9.77, "resistivity_times_mean_free_path_1e-16_ohm_m2": 16.5, "lowest_plasma_frequency_eV": 5.68, "highest_plasma_frequency_eV": 5.77, "resistivity_times_mean_free_path_along_best_axis_1e-16_ohm_m2": 15.5, "resistivity_times_mean_free_path_along_worst_axis_1e-16_ohm_m2": 18.9}, "structure": {"cell": {"a": 4.42, "c": 12.407}, "sites": [["Mg", "8g", 0, 0.5, 0.1232], ["Rh", "2a", 0, 0, 0], ["Pt", "2b", 0, 0, 0.5], ["Pt", "4e", 0, 0, 0.249]], "relaxed_in": "r²SCAN", "starting_structure": "a guess, made by putting other elements into another crystal's structure, and relaxing or resizing it with learned potentials"}, "ground_state": {"method": "r²SCAN", "program": "dft", "energy_above_hull_meV_per_atom": 4, "magnetic_order": "none"}, "notes_on_the_results": {"notes": ["The plasma frequency is 5.68 eV in the ab plane and 5.77 along c, with a root mean square of 5.71. On their own k-mesh, these sums have 0.20 states per eV and atom at the Fermi level.", "The resistivity times λ is 15.5 × 10⁻¹⁶ Ω m² in the ab plane and 18.9 along c, with a harmonic mean of 16.5."]}, "run_times": {"this_property": ["r²SCAN single point with band energies, 2 runs (8 atoms, 400 k-points): 17 s (bands at 87 k-points) and 17 s (bands at 161 k-points) on 4 vCPUs (AMD EPYC).", "r²SCAN single point with band energies (8 atoms, 400 k-points, bands at 320 k-points): 12 s on 16 vCPUs (AMD EPYC).", "BoltzTraP2, band interpolation and Boltzmann transport, 2 runs (8 atoms, 7 bands): 16 s (87 irreducible k-points) and 18 s (161 irreducible k-points) on 4 vCPUs (AMD EPYC).", "Together these used 7.7 vCPU-minutes."]}}